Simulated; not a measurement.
{"subject": "Segregation of Ti to the Σ19 (331)[1-10] symmetric tilt boundary of Al (fcc)", "series": ["Guests at the Σ19 (331)[1-10] symmetric tilt boundary of Al (fcc), in which the guest changes", "Ti at the grain boundaries of Al (fcc), in which the boundary changes", "Ti at the Σ19 (331)[1-10] symmetric tilt boundary of fcc metals, in which the host changes"], "method": "Plane-wave PAW r²SCAN, at a cutoff of 360 eV, with no spin–orbit coupling, zero-point energy or entropy. The periodic cell has 150 sites and one guest for every 0.87 nm² of the boundary, 9.4 Å from its images. Its size is fixed, and its second boundary, whose atoms are held, is 14.2 Å away. The learned potential PET-MAD proposed forms at the boundary from 20 starts. r²SCAN relaxed 6 of those forms, mostly the likeliest to be lowest. The perfect crystal, in a cell of 256 sites, was searched likewise. The starts had the guest both on sites and in holes, and an atom that it replaces goes to the perfect crystal. A guest beside a vacancy wasn't tried, and a large one may lie lower there. Relaxations ran to 0.015 eV/Å, looser than the program's default, on 4 k-points with a Gaussian smearing of 0.25 eV. Each energy is a single point on 22 k-points, at a smearing of 0.15 eV, with a search for lower electronic states, extrapolated to no smearing. In those the program solves a few k-points and interpolates to the rest, which isn't its default, and the search's trials take a coarser mesh. The other cells' meshes are about as dense. The other methods are such single points on r²SCAN's lowest structures, scaled to their own volume of Al: PBEsol (330 eV, lengths × 1.0048) and RPBE (330 eV, lengths × 1.0177). Neighbours are an element's atoms up to 1.25 times as far as its nearest. A Bader charge is left out where the program warned that the basins are ill-defined. A segregation energy is a form's energy less that of the guest's lowest form in the perfect crystal, so a negative one means that the boundary binds it. Whether the guest would dissolve or precipitate isn't tested.", "known_errors": "In our tests on 14 cases in metals, twice the area moved the lowest segregation energy by 0.04 eV on average (6% of the mean size, and at most 0.20 eV), and the change in the work of separation by 0.05 eV on average (5% of the mean size, and at most 0.39 eV). Harder searches on other potentials found a form over 0.05 eV lower, in the bulk or at the boundary, in none of 40 random cases, and on the faces in 1 of 40.", "lab_check": "This sort missed its lab check, of segregation energies in metals. Differences between guests' enthalpies in one metal were off by 0.43 eV, or 139% of their measured size. The median of three of our higher-energy boundaries stood for a polycrystal. Ours is the lowest site's energy at 0 K, while a measurement is made hot, and averages over many sites.", "clean_boundary": {"method": "r²SCAN", "crystal": "fcc", "sigma": 19, "disorientation_deg": 26.53, "energy_J_m2": 0.6, "excess_volume_A": 0.47, "work_of_separation_J_m2": 1.59, "roomiest_hole_radius_A": 2.24, "roomiest_hole_radius_in_the_bulk_A": 2.0, "repeat_in_coincidence_cells": 1, "found_by": "A search of 1,290 trials on interatomic potentials, ranked by the learned PET-MAD, varied the grains' slide, the boundary's number of atoms and its repeat, at the crystal's composition. r²SCAN relaxed the lowest candidates, and this is the lowest of those that ended soundly, or the simplest that ties with it. Another form lies within 3% of its energy."}, "doubts": ["Some of these results are doubtful; see the notes after them."], "in_the_perfect_crystal": [{"form": "in place of Al", "r²SCAN": {"site_without_the_guest": {"neighbours": "12 Al at a mean 2.82 Å", "Voronoi_volume_A3": 15.9}, "guest_to_neighbours_A": {"Al": [2.8, 2.8, 2.8, 2.8, 2.8, 2.8, 2.8, 2.8, 2.8, 2.8, 2.81, 2.81]}, "guest_Voronoi_volume_A3": 15.6, "largest_move_of_the_host_A": 0.03, "guest_Bader_charge_e": 0.91}}], "at_the_boundary": [{"form": "in place of Al, 3.0 Å from the plane (the tightest site)", "such_places_per_nm2": 11.5, "r²SCAN": {"site_without_the_guest": {"neighbours": "12 Al at a mean 2.83 Å", "Voronoi_volume_A3": 16.0}, "guest_to_neighbours_A": {"Al": [2.75, 2.76, 2.78, 2.78, 2.8, 2.81, 2.81, 2.81, 2.81, 2.84, 2.85, 2.94]}, "guest_Voronoi_volume_A3": 15.7, "largest_move_of_the_host_A": 0.11, "segregation_energy_eV": -0.08}}, {"form": "in place of Al, on the plane (the roomiest site)", "such_places_per_nm2": 5.75, "r²SCAN": {"site_without_the_guest": {"neighbours": "12 Al at a mean 2.92 Å", "Voronoi_volume_A3": 17.8}, "guest_to_neighbours_A": {"Al": [2.81, 2.81, 2.81, 2.81, 2.83, 2.83, 2.9, 2.9, 2.9, 2.9, 2.94, 2.94]}, "guest_Voronoi_volume_A3": 16.9, "largest_move_of_the_host_A": 0.12, "guest_Bader_charge_e": 0.96, "segregation_energy_eV": -0.04}}, {"form": "in place of Al, 1.9 Å from the plane", "such_places_per_nm2": 11.5, "r²SCAN": {"site_without_the_guest": {"neighbours": "11 Al at a mean 2.86 Å", "Voronoi_volume_A3": 17.7}, "guest_to_neighbours_A": {"Al": [2.79, 2.79, 2.81, 2.81, 2.81, 2.81, 2.86, 2.87, 2.89, 2.9, 2.9]}, "guest_Voronoi_volume_A3": 17.4, "largest_move_of_the_host_A": 0.1, "segregation_energy_eV": 0.16}}, {"form": "in place of Al, 3.9 Å from the plane", "such_places_per_nm2": 11.5, "r²SCAN": {"site_without_the_guest": {"neighbours": "12 Al at a mean 2.84 Å", "Voronoi_volume_A3": 16.1}, "guest_to_neighbours_A": {"Al": [2.71, 2.8, 2.8, 2.8, 2.81, 2.81, 2.82, 2.82, 2.84, 2.84, 2.89, 2.9]}, "guest_Voronoi_volume_A3": 15.8, "largest_move_of_the_host_A": 0.08, "segregation_energy_eV": 0.19}}, {"form": "on a site of Al, whose atom it has pushed into a hole, 1.9 Å from the plane", "such_places_per_nm2": 11.5, "r²SCAN": {"site_without_the_guest": {"neighbours": "11 Al at a mean 2.86 Å", "Voronoi_volume_A3": 17.7}, "guest_off_that_site_A": 0.35, "guest_to_neighbours_A": {"Al": [2.5, 2.71, 2.74, 2.75, 2.79, 2.8, 2.81, 2.81, 2.9, 2.95, 2.98, 3.0]}, "guest_Voronoi_volume_A3": 15.5, "largest_move_of_the_host_but_for_the_pushed_atom_A": 0.59, "segregation_energy_eV": 0.57}}, {"form": "in place of Al, 1.3 Å from the plane", "such_places_per_nm2": 11.5, "r²SCAN": {"site_without_the_guest": {"neighbours": "10 Al at a mean 2.79 Å", "Voronoi_volume_A3": 16.9}, "guest_off_that_site_A": 0.48, "guest_to_neighbours_A": {"Al": [2.62, 2.72, 2.76, 2.77, 2.77, 2.79, 2.83, 2.83, 2.85, 2.94, 3.02]}, "guest_Voronoi_volume_A3": 16.5, "largest_move_of_the_host_A": 0.49, "guest_Bader_charge_e": 0.84, "segregation_energy_eV": 0.57}}], "lowest_form": {"segregation_energy_eV": {"r²SCAN": -0.08, "PBEsol": -0.05, "RPBE": -0.05}, "agreement": "In r²SCAN the boundary binds the guest. In PBEsol and RPBE the value is within 0.05 eV of zero. They span 0.03 eV, or 38% of the largest."}, "cohesion": {"method": "The cell is parted at the weakest cut that was found for the clean boundary (others may be as weak) by 13 Å of vacuum, with a dipole correction, and relaxed. The change in the work of separation is the guest's energy on the faces less that in its lowest form at the boundary (Rice and Wang's measure), so a positive one strengthens it and a negative one embrittles it. This is ideal brittle parting, with no plasticity, and it matters only as far as the guest gathers there. r²SCAN relaxed 2 of the potential's forms on the faces.", "lab_check": "This sort passed its lab check, of the sign of a guest's effect on cohesion in metals. Most of those measurements are loose, and the size of the change is unchecked.", "with_the_guest_in_its_lowest_form_on_or_just_under_either_face": {"form": "in place of Al, 1.6 Å beneath the outermost plane of a face", "r²SCAN": {"site_without_the_guest": {"neighbours": "11 Al at a mean 2.82 Å", "Voronoi_volume_A3": 17.4}, "guest_to_neighbours_A": {"Al": [2.78, 2.78, 2.79, 2.79, 2.8, 2.81, 2.82, 2.82, 2.83, 2.83, 2.83]}, "guest_Voronoi_volume_A3": 17.1, "largest_move_of_the_host_A": 0.14, "guest_Bader_charge_e": 0.92, "change_in_work_function_eV": -0.03, "segregation_energy_eV": -0.13}, "change_in_work_of_separation_eV_per_guest": {"r²SCAN": -0.06, "PBEsol": 0.01, "RPBE": 0.01}, "at_this_coverage": {"r²SCAN": {"J_m2": -0.01, "percent_of_the_clean_work": -0.7}}, "agreement": "In r²SCAN it lowers the work of separation of the boundary. In PBEsol and RPBE the value is within 0.05 eV of zero. They span 0.07 eV, or 117% of the largest."}, "with_the_guest_left_where_that_cut_finds_it": "the same form"}, "structure": {"about": "The lowest form at the boundary, relaxed in r²SCAN, in Å, from the guest outwards. The boundary is normal to z.", "cell": [[7.062, -6.156, 0.0], [7.062, 6.156, 0.0], [0.0, 0.0, 28.441]], "atoms": "Ti 0.00 0.00 0.00; Al -1.40 -1.66 1.69; Al 1.41 -1.65 1.69; Al 1.40 1.59 -1.79; Al -1.41 1.59 -1.80; Al -2.80 0.00 0.02; Al -0.01 -0.66 -2.73; Al -1.42 2.19 1.03; Al 2.81 0.00 0.02; Al 1.42 2.19 1.03; Al -1.40 -2.29 -0.93; Al 1.40 -2.29 -0.93; Al 0.01 0.51 2.90; Al 0.00 3.86 -0.95; Al 2.83 -0.68 -2.76; Al -2.85 -0.68 -2.76; Al 0.00 -4.00 1.10; Al -2.83 0.55 3.01; Al 2.86 0.56 3.01; Al -1.40 -1.65 4.28; Al 0.01 4.50 1.68; Al 1.43 -1.65 4.29; Al -4.23 -1.65 1.70; Al 1.40 0.93 -4.56; Al 4.24 -1.65 1.70; Al -1.43 0.93 -4.56; Al -0.01 3.20 -3.67; Al 4.23 1.59 -1.80; Al -4.24 1.60 -1.80; Al 0.00 -4.54 -1.78; Al -4.25 2.19 1.08; Al 1.41 -2.94 -3.67; Al 4.26 2.19 1.08; Al -1.42 -2.94 -3.67; Al -4.24 -2.31 -0.96; Al 4.24 -2.31 -0.96; Al -1.39 2.15 4.87; Al 1.41 2.15 4.86; Al 2.81 3.19 -3.69; Al -2.83 3.19 -3.69; Al -5.65 0.00 0.01; Al 5.65 0.00 0.01; Al -0.02 -1.35 -5.51; Al 0.02 -0.02 5.97; Al 0.02 4.48 4.29; Al -4.23 -1.67 4.29; Al 4.27 -1.67 4.29; Al 4.23 0.94 -4.57; Al -4.26 0.94 -4.57; Al 5.65 -0.66 -2.75; Al -5.66 -0.66 -2.75; Al 0.02 -3.98 4.93; Al 2.82 -1.34 -5.52; Al -2.85 -1.34 -5.52; Al -5.64 0.53 3.01; Al 5.67 0.53 3.01; Al -2.81 -0.02 5.97; Al 2.84 -0.02 5.97; Al -4.23 2.18 4.92; Al 4.26 2.18 4.92; Al -0.02 2.53 -6.43; Al -0.01 -5.20 -4.56; Al -1.40 -2.33 6.92; Al 1.39 0.29 -7.30; Al 1.42 -2.33 6.92; Al -1.43 0.29 -7.30; Al 1.39 4.81 -5.52; Al -1.42 4.81 -5.51; Al 2.80 2.53 -6.44; Al -2.84 2.53 -6.45; Al 1.39 -3.61 -6.44; Al -1.43 -3.61 -6.44; Al 0.01 3.80 6.92; Al -1.41 1.57 7.78; Al 1.42 1.57 7.78; Al -5.64 -0.02 5.97; Al 5.67 -0.02 5.97; Al 4.22 0.29 -7.31; Al -4.23 -2.35 6.92; Al 4.25 -2.35 6.92; Al -4.26 0.29 -7.31; Al -0.03 -2.04 -8.26; Al 0.00 -0.70 8.71; Al 2.80 -2.04 -8.26; Al -2.85 -2.03 -8.26; Al -4.23 1.57 7.78; Al 4.25 1.57 7.78; Al 0.01 -4.58 7.78; Al -2.82 -0.70 8.71; Al 2.83 -0.70 8.71; Al 1.38 4.11 -8.26; Al -1.43 4.11 -8.26; Al -0.02 -5.86 -7.31; Al -0.03 1.92 -9.31; Al 2.80 1.92 -9.31; Al -2.85 1.92 -9.31; Al 1.39 -0.39 -9.94; Al -1.44 -0.39 -9.94; Al 0.00 3.18 9.66; Al -1.41 -2.97 9.66; Al 1.41 -2.97 9.66; Al 1.39 -4.24 -9.31; Al -1.44 -4.24 -9.31; Al -5.65 -0.70 8.72; Al 5.65 -0.70 8.72; Al 2.83 3.18 9.66; Al -2.83 3.18 9.66; Al 1.41 0.91 10.54; Al -1.42 0.92 10.54; Al 4.21 -0.39 -9.94; Al -4.26 -0.39 -9.94; Al 4.23 0.92 10.54; Al -4.24 0.92 10.54; Al -0.03 5.76 -9.94; Al -0.03 -2.61 -11.23; Al -0.01 -1.36 11.48; Al 0.00 -5.24 10.54; Al 1.39 3.55 -11.23; Al 2.80 -2.61 -11.23; Al -1.44 3.55 -11.23; Al -2.85 -2.61 -11.23; Al 2.82 -1.36 11.48; Al -2.84 -1.36 11.48; Al 1.40 4.80 11.48; Al -1.42 4.80 11.48; Al 1.39 -0.39 -12.53; Al -1.44 -0.39 -12.53; Al -0.02 2.52 12.42; Al 2.81 2.53 12.42; Al -2.84 2.53 12.42; Al 1.40 -3.63 12.42; Al -1.43 -3.63 12.42; Al 4.21 -0.39 -12.53; Al -4.26 -0.39 -12.53; Al -0.03 1.92 -13.16; Al 1.40 0.28 13.28; Al -1.43 0.28 13.28; Al 2.80 1.92 -13.16; Al -2.85 1.92 -13.16; Al -0.03 5.76 -12.53; Al 1.39 -4.24 -13.16; Al -1.44 -4.24 -13.16; Al 4.22 0.28 13.28; Al -4.26 0.28 13.28; Al -0.02 -2.04 -14.21; Al -0.02 -5.87 13.28; Al 2.80 -2.04 -14.21; Al -2.85 -2.04 -14.21; Al 1.39 4.11 -14.21; Al -1.43 4.11 -14.21"}, "notes_on_the_results": {"doubts": ["In our tests transition metals in aluminium still felt their images in cells of this size, so the values may be off by about 0.1 eV, which can be all of a weak binding."]}, "run_times": ["relaxations with the learned potential PET-MAD, which propose the guest's sites, 3 runs (150 to 256 atoms): 161 to 331 s each on 16 vCPUs (AMD EPYC, Intel Xeon).", "r²SCAN relaxation, 18 runs (150 to 257 atoms): 43 to 487 s each on 8 vCPUs (AMD EPYC, AMD EPYC 9755, Intel Xeon).", "r²SCAN single point, with a search for lower electronic states, in the DFT code (256 atoms): 18 s on one H200.", "r²SCAN single point, with a search for lower electronic states, in the DFT code (256 atoms): 140 s on 32 vCPUs (AMD EPYC).", "PBEsol stresses of the perfect crystal, for its lattice, in the DFT code (1 atoms): 4 s on 16 vCPUs (AMD EPYC).", "PBEsol single point, with a search for lower electronic states, in the DFT code, 2 runs (256 atoms): 14 to 16 s each on one H100.", "RPBE stresses of the perfect crystal, for its lattice, in the DFT code (1 atoms): 4 s on 16 vCPUs (AMD EPYC).", "RPBE single point, with a search for lower electronic states, in the DFT code, 3 runs (150 to 256 atoms): 14 to 27 s each on one H100.", "r²SCAN single point, with a search for lower electronic states, in the DFT code, 8 runs (150 to 151 atoms): 137 to 372 s each on 16 vCPUs (AMD EPYC, AMD EPYC 9755, Intel Xeon, Intel Xeon 6975P-C, Intel Xeon Platinum 8488C).", "PBEsol single point, with a search for lower electronic states, in the DFT code, 4 runs (150 atoms): 165 to 449 s each on 16 vCPUs (AMD EPYC 9755, Intel Xeon, Intel Xeon Platinum 8124M).", "RPBE single point, with a search for lower electronic states, in the DFT code, 3 runs (150 atoms): 152 to 173 s each on 16 vCPUs (AMD EPYC 9755, Intel Xeon 6975P-C).", "r²SCAN single point, with a search for lower electronic states, in the DFT code (150 atoms): 25 s on one H100."]}